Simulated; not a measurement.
{"series": "Adsorption of HfCl4 on rutile TiO₂(110)", "what_changes": "how the surface is ended", "about": "These values are gathered from the members' own records, and the series may have further members that aren't given here. A pair of members is compared in the methods that have both. The methods disagree on it if two put it in opposite orders, each by more than any stated margin, and it's otherwise too close to tell if one is within that margin. Signs are counted likewise. A percentage is null where the mean size is within the margin. Agreement between methods doesn't show that they're right.", "quantities": [{"quantity": "adsorption energy, in eV", "methods_and_checks": ["Plane-wave PAW DFT, with one adsorbate in a periodic slab's cell. A learned potential proposed the poses, r²SCAN+rVV10 relaxed the best, and the other functionals took its lowest structure, which they relaxed again on metals and left as it was elsewhere, so another form may be lower in them. Each value is for the lowest structure found in which the adsorbate stays whole, counted from the clean slab and the free adsorbate, and is negative for binding. A member that reacted in every start, or in effect in its lowest structure, is missing. Reactions weren't searched for and no barrier was calculated, so a member with no remark on a lower product may be only metastable too. Members can also differ in their cell, as each one's coverage shows, and unlike surfaces in their slab's thickness and in how fully they're ended."], "members": [{"member": "bare rutile TiO₂(110)", "note": "0.9 per nm²; Hf bonded to the surface's O at 2.07 Å; the search also met a lower product of a reaction, at -3.15 eV in r²SCAN+rVV10; its class is unchecked against measurements", "r²SCAN+rVV10": -2.22, "rev-vdW-DF2": -1.8, "RPBE-D3": -1.48, "HSE06-D3": -2.52, "ωB97M-V": -2.36}, {"member": "chlorinated rutile TiO₂(110), with 2.6 terminal Cl and 2.6 bridging Cl per nm²", "note": "0.9 per nm²; Cl bonded to the surface's Ti at 2.38 Å; its class is unchecked against measurements", "r²SCAN+rVV10": -1.06, "rev-vdW-DF2": -0.81, "RPBE-D3": -0.55, "HSE06-D3": -1.33, "ωB97M-V": -1.13}, {"member": "fluorinated rutile TiO₂(110), with 5.2 terminal F and 5.2 bridging F per nm²", "note": "0.9 per nm²; Cl bonded to the surface's Ti at 2.48 Å; counted from a metastable form of the clean slab; its class is unchecked against measurements", "r²SCAN+rVV10": -0.72, "rev-vdW-DF2": -0.42, "RPBE-D3": -0.17, "HSE06-D3": -0.8, "ωB97M-V": -0.7}], "agreement": {"margin": 0.05, "all methods": {"on_each_member's_sign": {"agree": 3, "disagree": 0}, "on_each_pair's_order": {"agree": 3, "disagree": 0}}, "rev-vdW-DF2 against r²SCAN+rVV10": {"on_each_member's_sign": {"agree": 3, "disagree": 0}, "on_each_pair's_order": {"agree": 3, "disagree": 0}, "mean_difference": 0.323, "mean_absolute_difference_as_percent_of_the_mean_size": 24.3, "mean_absolute_difference_in_changes_between_members_as_percent_of_their_mean_size": 11.3}, "RPBE-D3 against r²SCAN+rVV10": {"on_each_member's_sign": {"agree": 3, "disagree": 0}, "on_each_pair's_order": {"agree": 3, "disagree": 0}, "mean_difference": 0.6, "mean_absolute_difference_as_percent_of_the_mean_size": 45.0, "mean_absolute_difference_in_changes_between_members_as_percent_of_their_mean_size": 15.3}, "HSE06-D3 against r²SCAN+rVV10": {"on_each_member's_sign": {"agree": 3, "disagree": 0}, "on_each_pair's_order": {"agree": 3, "disagree": 0}, "mean_difference": -0.217, "mean_absolute_difference_as_percent_of_the_mean_size": 16.2, "mean_absolute_difference_in_changes_between_members_as_percent_of_their_mean_size": 14.7}, "ωB97M-V against r²SCAN+rVV10": {"on_each_member's_sign": {"agree": 3, "disagree": 0}, "on_each_pair's_order": {"agree": 3, "disagree": 0}, "mean_difference": -0.0633, "mean_absolute_difference_as_percent_of_the_mean_size": 5.7, "mean_absolute_difference_in_changes_between_members_as_percent_of_their_mean_size": 10.7}}}]}